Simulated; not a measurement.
{"reaction": "SnCl2 + PH3 → Sn(PH2)Cl + HCl", "what": "Protolysis in the gas: the PH2 of PH3 takes the place of Cl on Sn, and that leaves with its H.", "about": "One reaction of two uncharged molecules in the gas. The first is a precursor for atomic layer or chemical vapour deposition, a fragment of one or the product of its earlier exchanges, and the other a co-reactant, etchant, by-product or radical that it may meet. Such reactions run where doses overlap, and are only analogues of those on a surface. The reaction was listed by rule, so the same pair may react faster in another way, and its molecules may never have been made. Each is taken as a monomer, though some, such as BH3 and many of Al's, dimerise. Formulas show which atoms are joined, and no multiple bonds.", "method": {"program": "PySCF 2.15.1, in Gaussian basis sets with density fitting. Elements beyond Kr have scalar-relativistic core potentials, and lighter ones no relativity.", "search": "The learned potential OrbMol-v2 searched each molecule's shapes, conformers and spins. It sought the path from random guesses with the bonds half made, and by drawing the free molecules together, and followed each saddle down on both sides. Isomers of one complex are taken to interconvert freely.", "structures": "The lowest few forms of each molecule and the lowest path's saddles were relaxed in ωB97X-D3(BJ), in def2-TZVP with def2-SVP on C and H. So were that path's intermediates, and the reactants' complex and the deepest one where the potential binds them by over 34 kJ/mol, in one whole spin. That functional also gave the harmonic vibrations (by finite differences), the dipoles, the Mayer bond orders and the Hirshfeld charges, whose free atoms are spherical, spin-restricted Hartree–Fock ones.", "energies": "Single points on those structures in def2-TZVPD, with no counterpoise correction. ωB97M-V is the main method, and each molecule has the spin that is lowest in it. Open shells are unrestricted, and so is a singlet saddle, pair's complex or molecule with a partly filled d shell, where ωB97X-D3(BJ) finds that lower. Those states were tested for stability only in that functional, from which the others start. The d⁰ molecules of Cr, Ru and Os were tested too, unless a doubt says otherwise, but are taken as open shells only where all four functionals prefer that by 8 kJ/mol or more, since exact exchange favours it. Other singlet molecules are restricted and untested. r²SCAN has no exact exchange, and usually puts barriers too low. Spin–orbit coupling is left out, but for the levels of free O, OH and halogen atoms, which are from separate first-order PBE0 runs in our DFT code.", "CCSD(T)": "On restricted Hartree–Fock orbitals with a frozen core, in def2-TZVPP, plus MP2's change on going to def2-QZVPP. It isn't extrapolated to a complete basis. Transition metals' outer s and p shells, and the d shells of Ga to Br and In to I, are correlated in these valence bases with no counterpoise correction, which overbinds their saddles and complexes (by up to 26 kJ/mol, or 39%, in a few tests in MP2).", "thermal_terms": "Ideal gases at 1 bar, of rigid rotors with unscaled harmonic vibrations, each in one conformer. The entropy of modes under about 100 cm⁻¹ is damped by Grimme's formula. All the methods share these terms.", "rates": "Transition-state theory from the free reactants over each saddle, with Eckart's tunnelling. That is in series with their meeting, as hard spheres 5 Å across, and with the products' parting, by detailed balance with such a meeting (or for a single product, with its falling apart at kT/h). They're forward rates, in the limit of high pressure, with any complex in a steady state. An error of 10 kJ/mol changes one eightfold at 300 °C. The shared entropies' error can be tenfold too, and isn't in the spread."}, "known_errors": ["Against measurements on small molecules, ωB97M-V missed three of our five marks. Its reaction enthalpies are off by 7 kJ/mol on average (8%) in 27 cases with no transition metal, which passed, and by 20 (24%) in 14 with one, which missed. Its 16 rates of abstraction are off threefold on average, which passed. Its 12 other rates are off twentyfold, and their changes between like cases by 106%, which missed. The worst are its only two of transition metals: Ti(NMe2)4 with NH3 is ten million times too slow, for no known reason, and Fe(CO)4 with H2, which changes spin, 20,000 times too fast. Its 20 activation energies are off by 7 kJ/mol (42%), which missed. In that order CCSD(T), which lacks that Ti case, is off by 6%, 16%, elevenfold, eightfold and 21%. Four more cases have no calculated rate. Nearly all the rates are of silanes and germanes, and none is of Mo, W, Ru, Rh or Ir, nor of an exchange between centres, a silylation, an addition to an oxo or a transfer of O.", "In 47 random cases with a rate, most of them small, a separate search from other random starts gave one over ten times higher in 1 (2%), by 300,000 times, and over ten times lower in 2.", "DFT refines only the potential's lowest saddle for a stage, unless that fails. "], "molecules": {"SnCl2": {"spin": "singlet", "reacting_bonds": ["Sn–Cl 2.35 Å, order 1.01"], "charges_e": ["Sn +0.49"], "dipole_D": 3.31, "symmetry_number": 2}, "PH3": {"spin": "singlet", "reacting_bonds": ["H–P 1.42 Å, order 0.98"], "dipole_D": 0.72, "symmetry_number": 3}, "Sn(PH2)Cl": {"spin": "singlet", "reacting_bonds": ["Sn–P 2.51 Å, order 1.06"], "charges_e": ["Sn +0.37"], "dipole_D": 2.87, "symmetry_number": 1}, "HCl": {"spin": "singlet", "reacting_bonds": ["H–Cl 1.28 Å, order 0.99"], "dipole_D": 1.26, "symmetry_number": 1}}, "reaction_enthalpy_at_298_K_kJ_mol": {"ωB97M-V": 93.4, "PW6B95-D3(BJ)": 92.3, "PBE0-D3(BJ)": 85.4, "r²SCAN-D4": 92.2, "CCSD(T)": 89.3, "range": "8.0 kJ/mol, 9% of their mean size", "signs": "agree"}, "of_which_zero_point_kJ_mol": -3.1, "reaction_entropy_at_298_K_J_mol_K": 6.3, "ωB97M-V_reaction_free_energy_at_1_bar_kJ_mol": {"100 °C": 91.0, "200 °C": 90.1, "300 °C": 89.0, "400 °C": 87.8}, "paths": [{"whole_spin": "singlet", "tries": 240, "path": "The lowest found. A lower one may exist.", "stages": [{"saddle_between": "the reactants' complex and the products' complex, by descents in DFT", "imaginary_mode_cm-1": "676i", "enthalpy_over_the_free_reactants_at_298_K_kJ_mol": {"ωB97M-V": 86.2, "PW6B95-D3(BJ)": 78.1, "PBE0-D3(BJ)": 59.6, "r²SCAN-D4": 60.7, "CCSD(T)": 83.0, "range": "26.6 kJ/mol, 36% of their mean size", "signs": "agree"}, "of_which_zero_point_kJ_mol": -3.5, "entropy_at_298_K_J_mol_K": -143.1, "parting": ["Sn–Cl 2.74 Å, order 0.43", "H–P 1.81 Å, order 0.37"], "forming": ["Sn–P 2.58 Å, order 0.81", "H–Cl 1.47 Å, order 0.58"], "charge_on_the_first_reactants_atoms_e": -0.07, "structure_Å": "Sn 0.00 0.00 0.00; Cl 1.91 -0.79 1.17; Cl 1.04 2.53 -0.14; P 1.51 0.17 -2.09; H 2.39 -0.93 -2.16; H 1.65 1.76 -1.23; H 0.80 0.05 -3.30"}], "lowest_complexes_found": [{"what": "the reactants' complex", "enthalpy_over_the_free_reactants_at_298_K_kJ_mol": {"ωB97M-V": -39.4, "PW6B95-D3(BJ)": -41.4, "PBE0-D3(BJ)": -49.1, "r²SCAN-D4": -46.2, "range": "9.7 kJ/mol, 22% of their mean size", "signs": "agree"}, "entropy_at_298_K_J_mol_K": -134.6, "parting": ["Sn–Cl 2.40 Å, order 0.86", "H–P 1.40 Å, order 0.96"], "forming": ["Sn–P 2.74 Å, order 0.47", "H–Cl 3.25 Å, order 0.00"], "charge_on_the_first_reactants_atoms_e": -0.25}]}], "rates": {"°C": [100, 200, 300, 400], "log10_rate_constant_cm3_per_molecule_and_s": {"ωB97M-V": [-26.0, -23.2, -21.4, -20.1], "PW6B95-D3(BJ)": [-24.8, -22.3, -20.7, -19.5], "PBE0-D3(BJ)": [-22.3, -20.3, -19.0, -18.0], "r²SCAN-D4": [-22.5, -20.4, -19.1, -18.1], "CCSD(T)": [-25.5, -22.9, -21.1, -19.8], "range": [3.7, 2.9, 2.4, 2.1]}, "ωB97M-V_log10_chance_per_collision": [-16.6, -13.9, -12.1, -10.8], "ωB97M-V_limited_at_300_°C_by": "a saddle", "ωB97M-V_tunnelling_factor_at_the_highest_saddle": [1.0, 1.0, 1.0, 1.0]}, "run_times": ["search over shapes, conformers and spins, with the learned potential OrbMol-v2, 4 runs (2 to 5 atoms): 10 to 16 s each on 4 vCPUs (AMD EPYC, Intel Xeon).", "ωB97X-D3(BJ) relaxations and vibrations, and single points in four functionals, in PySCF, 4 runs (2 to 5 atoms): 8 to 144 s each on 4 vCPUs (AMD EPYC).", "search for a reaction's path, with the learned potential OrbMol-v2, 2 runs (7 atoms): 92 to 228 s each on 16 vCPUs (AMD EPYC, Intel Xeon).", "ωB97X-D3(BJ) saddle search and vibrations, and single points in four functionals, in PySCF (7 atoms): 405 s on 8 vCPUs (AMD EPYC).", "ωB97X-D3(BJ) relaxation of a complex, its vibrations, and single points in four functionals, in PySCF (7 atoms): 167 s on 8 vCPUs (AMD EPYC).", "CCSD(T) in a triple-zeta basis, and MP2 in that and a quadruple-zeta one, in PySCF (7 atoms): 301 s on 8 vCPUs (AMD EPYC).", "CCSD(T) in a triple-zeta basis, and MP2 in that and a quadruple-zeta one, in PySCF, 4 runs (2 to 5 atoms): 4 to 101 s each on 4 vCPUs (AMD EPYC, Intel Xeon)."]}